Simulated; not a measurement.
{"formula": "BaAg4S3", "space_group": "Cmcm", "property": "lattice thermal conductivity", "of": {"temperature_K": 300}, "method": {"name": "harmonic phonons by finite displacements in r²SCAN", "program": "Our DFT code for the forces and phonopy 4.13 for the interpolation, with our own scripts for the force constants and sums", "known_error": "In our tests of r²SCAN, 11 of 136 crystals with a measured structure had an imaginary mode, and in 7 crystals whose lowest mode was at 20i to 73i cm⁻¹, VASP's lay within 9 cm⁻¹ of it."}, "notes": ["Wavevectors q are in the reciprocal axes of the conventional cell.", "The remaining notes are on the crystal's structure and ground state.", "r²SCAN puts Cu's and Ag's filled d levels too high, so such a compound's gap is typically 0.6 to 1.1 eV too narrow, and can close."], "values": {"conductivity_W_per_m_K": null}, "structure": {"cell": {"a": 4.302, "b": 14.518, "c": 11.358}, "sites": [["Ag", "8f", 0, 0.0036, 0.128], ["Ag", "8f", 0, 0.3897, 0.5222], ["Ba", "4c", 0, 0.2553, 0.25], ["S", "4c", 0, 0.5825, 0.25], ["S", "8f", 0, 0.1606, 0.5687]], "relaxed_in": "r²SCAN", "starting_structure": "a guess, made by putting other elements into another crystal's structure, and relaxing or resizing it with learned potentials"}, "ground_state": {"method": "r²SCAN", "program": "our DFT code", "energy_above_hull_meV_per_atom": 33, "magnetic_order": "none"}, "notes_on_the_results": {"notes": ["No conductivity was calculated, since the Boltzmann equation needs every phonon to be real.", "There are imaginary modes at 6 of the 6 wavevectors that were calculated. The lowest calculated mode is 31i cm⁻¹ at q = (0, 0, 1/2). It has 84% of its kinetic energy on Ag, and moves the atoms mostly along a. Ag moves furthest. So the crystal would distort at 0 K, unless zero-point motion prevents it. Heat can make such a structure stable, which harmonic phonons can't show."]}, "run_times": {"this_property": ["Our DFT code, r²SCAN single point, 66 runs: from 20 s (16 atoms, 192 k-points) to 95 s (32 atoms, 96 k-points) on 16 vCPUs (AMD EPYC), summing to 74 min.", "Our DFT code, r²SCAN DFPT permittivity and Born charges with their ground state (16 atoms, 120 k-points, further k-points of its own for the field's response): 92 s on 16 vCPUs (AMD EPYC).", "phonopy, phonon spectrum and thermal properties from given force constants (16 atoms): 9 s on 4 vCPUs (Intel Xeon).", "phonopy, phonon density of states from given force constants (16 atoms): 5 s on 4 vCPUs (Intel Xeon).", "Together these used 20 vCPU-hours."]}}